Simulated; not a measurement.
{"material": "amorphous As₄₄Ge₁₁Te₄₅", "family": "chalcogenide glasses", "design": {"Ge": 11, "As": 44, "Sb": 0, "Si": 0, "Ga": 0, "chalcogens": {"Te": 100}}, "nominal_atomic_percent": {"As": 44, "Ge": 11, "Te": 45.0}, "method": "One small cell of this glass, which a learned potential quenched from the melt. r²SCAN-D3 in the DFT code relaxed the atoms without spin, in a cell whose volume the potential had set, and HSE06 was run on the result. A gap lies between a cell's highest filled and lowest empty levels at Γ. The gap without tail states leaves about four orbitals per hundred atoms out of each band. The formation energy is from the elements' crystals, with no correction. The quench is many orders of magnitude faster than any real melt's, and the glass has no hydrogen or pores, so a deposited film may be denser or lighter. This composition may crystallise or unmix when it is really melted. In tests r²SCAN-D3 lowered the potential's resting cells by 20 to 75 meV/atom, so the potential's structures are approximate.", "check_against_measurements": "None of these values has been checked against measurements.", "atoms_in_the_cell": {"As": 36, "Ge": 9, "Te": 36}, "shows_crystalline_order": false, "formation_energy_ev_per_atom": 0.095, "r2scan_gap_ev": 0.518, "r2scan_gap_without_tail_states_ev": 1.088, "hse06_gap_ev": 0.731, "hse06_gap_without_tail_states_ev": 1.43, "relaxation": {"converged": true, "steps": 25, "energy_change_ev": -2.819, "largest_force_left_ev_per_angstrom": 0.058}, "structure_from_the_learned_potential": {"cubic_cell_side_angstrom": 13.678, "positions_angstrom": {"As": [[9.531, 13.156, 2.307], [13.329, 5.68, 9.842], [6.501, 8.501, 8.301], [5.564, 10.615, 9.285], [0.569, 6.896, 6.028], [12.497, 13.246, 1.663], [10.803, 6.692, 7.975], [12.535, 11.38, 3.312], [4.647, 0.241, 10.415], [10.078, 3.827, 3.221], [4.365, 1.549, 1.613], [3.973, 4.074, 4.238], [9.06, 3.095, 12.217], [10.015, 0.459, 9.678], [11.55, 10.209, 8.532], [6.951, 8.713, 12.496], [1.402, 4.399, 6.927], [11.285, 3.901, 13.11], [6.334, 9.183, 1.176], [1.817, 3.024, 4.926], [2.884, 2.754, 8.297], [10.094, 11.056, 3.532], [7.887, 11.323, 9.906], [7.77, 4.763, 3.276], [7.829, 11.048, 12.369], [2.79, 1.199, 6.347], [8.621, 8.486, 1.93], [7.428, 0.106, 9.948], [7.832, 6.188, 1.268], [2.503, 0.254, 2.68], [5.032, 7.01, 9.666], [5.591, 6.94, 2.06], [6.495, 3.404, 9.712], [10.022, 12.098, 5.83], [3.845, 11.874, 3.24], [10.336, 8.393, 9.759]], "Ge": [[1.805, 3.271, 12.314], [10.235, 0.445, 4.464], [12.148, 7.425, 11.126], [0.307, 9.845, 9.066], [12.209, 3.707, 10.817], [8.647, 6.425, 4.836], [7.129, 13.61, 13.446], [1.587, 9.193, 3.001], [3.351, 3.815, 1.829]], "Te": [[1.711, 5.756, 11.441], [5.115, 8.304, 6.102], [5.426, 1.848, 4.006], [0.883, 3.496, 1.143], [7.491, 2.615, 0.603], [12.922, 9.237, 1.869], [1.955, 8.108, 7.881], [9.222, 2.592, 5.404], [11.442, 8.72, 6.363], [4.66, 12.678, 12.668], [8.366, 5.848, 7.339], [12.05, 11.672, 11.941], [11.128, 6.08, 4.097], [0.258, 9.311, 11.701], [12.693, 1.043, 3.852], [2.166, 6.825, 3.928], [12.739, 3.325, 6.897], [1.732, 12.081, 9.105], [0.576, 0.022, 7.201], [7.553, 8.757, 4.5], [6.969, 5.708, 10.91], [4.22, 5.704, 0.221], [0.252, 1.77, 10.853], [10.2, 0.612, 12.283], [11.064, 6.504, 13.307], [10.153, 10.126, 13.251], [10.222, 3.043, 9.187], [7.399, 12.002, 6.126], [1.239, 13.102, 0.546], [4.554, 2.633, 11.521], [6.967, 12.603, 2.252], [1.946, 10.973, 4.868], [6.819, 0.689, 7.441], [4.594, 9.139, 11.351], [4.994, 4.187, 7.677], [3.295, 10.147, 1.252]]}}, "structure_relaxed_by_dft": {"cubic_cell_side_angstrom": 13.678, "positions_angstrom": {"As": [[9.418, 13.572, 2.22], [0.033, 5.693, 9.985], [6.454, 8.374, 8.222], [5.465, 10.496, 9.173], [0.339, 6.772, 6.191], [12.444, 13.158, 1.547], [11.132, 6.928, 7.664], [12.458, 11.418, 3.288], [4.895, 13.464, 10.179], [9.885, 3.79, 3.143], [4.221, 1.635, 1.601], [3.844, 3.915, 4.609], [9.345, 2.954, 11.918], [10.389, 13.589, 10.06], [11.872, 10.361, 8.536], [6.836, 8.625, 12.464], [1.11, 4.408, 7.129], [11.357, 3.948, 13.04], [6.184, 9.326, 1.076], [1.865, 2.691, 5.475], [2.66, 3.224, 9.093], [9.966, 11.357, 3.312], [7.818, 11.146, 9.845], [7.707, 4.958, 3.195], [7.706, 10.939, 12.342], [2.84, 1.357, 7.383], [8.595, 8.775, 1.669], [7.449, 13.554, 10.157], [7.778, 6.386, 1.204], [2.539, 0.103, 2.599], [4.847, 6.918, 9.519], [5.652, 7.139, 2.156], [6.446, 3.513, 9.514], [9.95, 12.136, 5.704], [3.787, 11.613, 3.159], [10.612, 8.502, 9.522]], "Ge": [[1.97, 3.266, 12.989], [10.113, 0.557, 4.45], [12.258, 7.387, 11.018], [0.514, 9.76, 9.22], [12.534, 3.755, 10.843], [8.843, 6.558, 4.659], [7.157, 13.658, 13.196], [1.298, 9.066, 3.157], [3.02, 3.735, 2.267]], "Te": [[1.886, 5.743, 11.842], [5.403, 8.058, 5.85], [5.342, 1.802, 3.974], [0.514, 3.693, 1.579], [7.277, 2.812, 13.509], [12.623, 9.148, 1.99], [1.983, 8.239, 7.686], [9.223, 2.731, 5.501], [11.689, 8.786, 5.902], [4.624, 12.661, 12.638], [8.674, 5.987, 7.176], [11.938, 11.701, 10.92], [11.245, 5.968, 3.803], [0.362, 9.156, 11.781], [12.591, 1.055, 3.686], [1.887, 6.708, 4.085], [12.565, 3.066, 6.814], [1.871, 11.984, 9.501], [0.541, 0.129, 7.8], [7.657, 8.943, 4.532], [6.787, 5.711, 10.894], [4.238, 5.47, 0.647], [0.649, 1.883, 11.075], [10.402, 0.622, 12.495], [10.676, 6.479, 12.88], [9.989, 9.868, 13.205], [10.771, 3.236, 8.973], [7.315, 12.235, 5.998], [1.165, 13.172, 0.499], [4.538, 2.287, 10.957], [6.918, 12.934, 2.163], [1.837, 11.004, 4.818], [7.254, 0.747, 7.608], [4.515, 9.107, 11.227], [4.842, 4.382, 7.666], [3.084, 9.784, 1.377]]}}, "run_times": ["a learned potential's quench at 0.5 K/ps in LAMMPS, 4 melts to a run, 4 runs (400 atoms): 6,968 to 7,817 s each on 4 vCPUs (AMD EPYC).", "a learned potential's quench of 6 small cells in LAMMPS (82 atoms): 326 s on 4 vCPUs (AMD EPYC).", "r²SCAN-D3 relaxation, 6 runs (81 to 82 atoms): 210 to 487 s each on 16 vCPUs (AMD EPYC, Intel Xeon).", "r²SCAN-D3 single point, 6 runs (81 to 82 atoms): 12 to 17 s each on 16 vCPUs (AMD EPYC, Intel Xeon).", "HSE06 single point, 6 runs (81 to 82 atoms): 49 to 57 s each on 16 vCPUs (AMD EPYC, Intel Xeon)."]}